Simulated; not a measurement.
{"formula": "NaAsTeO5", "space_group": "P-1", "property": "effective masses", "method": {"name": "r²SCAN without spin–orbit coupling or phonons, as the bare bands' conductivity masses, averaged over each edge's carriers at 300 K", "program": "The DFT code and BoltzTraP2 26.3.1", "known_error": "In our tests against HSE06 with spin–orbit coupling, r²SCAN's mean masses were 8% off for the electrons of 12 semiconductors and 13% off for the holes of nine, which were mostly too light."}, "notes": ["A carrier's mass is the harmonic mean over directions.", "The distance to the next band is the least at one k-point, among the states within 0.1 eV of the edge.", "Spin–orbit coupling on its heavy atoms can change the masses markedly.", "Coordinates of k are in the reciprocal axes of the conventional cell.", "The remaining notes are on the crystal's structure and ground state.", "The gap in r²SCAN is typically 20 to 30% too narrow, by our tests."], "values": {"electron_mass_mₑ": 1.1, "electron_masses_by_direction_mₑ": {"at 19° from b": 0.71, "at 4° from a": 1.2, "at 6° from the normal to the ab plane": 2.3}, "electron_density_of_states_mass_mₑ": 1.3, "effective_density_of_conduction_states_at_300_K_per_cm3": 3.7e+19, "conduction_bottom_at": "zone-boundary point k = (0.5, −0.5, 0)", "distance_to_the_next_conduction_band_eV": 0.43, "hole_mass_mₑ": 2.0, "hole_masses_by_direction_mₑ": {"at 4° from b": 0.89, "at 27° from a": 4.4, "at 10° from the normal to the ab plane": 6.2}, "hole_density_of_states_mass_mₑ": 4.6, "effective_density_of_valence_states_at_300_K_per_cm3": 2.5e+20, "valence_top_at": "zone-boundary point k = (−0.5, 0.5, 0.5)", "distance_to_the_next_valence_band_eV": 0.11}, "structure": {"cell": {"a": 5.858, "b": 6.69, "c": 7.114, "alpha": 100.61, "beta": 108.24, "gamma": 111.82}, "sites": [["Na", "2i", 0.1716, 0.3708, 0.1419], ["As", "2i", 0.1764, 0.3618, 0.6823], ["Te", "2i", 0.3982, 0.957, 0.7562], ["O", "2i", 0.0305, 0.2049, 0.4191], ["O", "2i", 0.0479, 0.6562, 0.2206], ["O", "2i", 0.2617, 0.9158, 0.9666], ["O", "2i", 0.3909, 0.6295, 0.7033], ["O", "2i", 0.4053, 0.2788, 0.8139]], "relaxed_in": "r²SCAN", "starting_structure": "a guess, made by putting other elements into another crystal's structure, and relaxing or resizing it with learned potentials"}, "ground_state": {"method": "r²SCAN", "program": "dft", "energy_above_hull_meV_per_atom": 0, "magnetic_order": "none"}, "notes_on_the_results": {"notes": ["The valence band comes within 0.02 eV of its top at the zone-boundary point k = (0.5, −0.5, 0) too."]}, "run_times": {"this_property": ["r²SCAN single point with band energies, 5 runs (16 atoms, 48 k-points): from 9 s (bands at 285 k-points) to 27 s (bands at 128 k-points) on 16 vCPUs, summing to 68 s.", "BoltzTraP2, band interpolation and Boltzmann transport (16 atoms, 4 bands, 647 irreducible k-points): 11 s on 4 vCPUs (AMD EPYC).", "Together these used 19 vCPU-minutes."]}}